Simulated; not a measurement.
{"material": "Pnma Sb₂S₃(100) on R3m BaTiO₃(11-20)", "family": "junctions of semiconductors and insulators", "design": {"substrate": "BaTiO3 R3m", "film": "Sb2S3", "fit": 1}, "method": "One abrupt interface between two stoichiometric slabs in vacuum, at 0 K, with the film strained to the substrate. Indices are on the axes of each space group's standard setting. Each crystal was relaxed beforehand in r²SCAN+rVV10 in VASP. The learned potential PET-MAD ranked its faces and endings, and with D3 chose the arrangement, and but for magnetic metals and some other magnets set the film's thinning and inner displacements and each slab's far face, which DFT holds as they are. r²SCAN+rVV10 in our DFT code (PAW, 480 eV, dipole correction) relaxed up to 6 Å on each side of the interface, and the same atoms of each slab alone, for up to three pairs of endings. The values are those of the pair with the highest work of separation less the cost of its two cuts, which is the potential's less what the bare slabs gain in DFT. Band edges are those of the unstrained bulk crystals in HSE06, plus any spin–orbit shift from r²SCAN in VASP, lined up by the atoms' potentials in each slab's middle, and followed to the interface along any field there.", "check_against_measurements": {"summary": "The valence offsets were compared with published measurements on 103 pairs, whatever face was measured, and the conduction offsets on 40, many of them derived from measured gaps. They were 0.91 and 0.93 eV off (root mean square). Half of the valence offsets were within 0.38 eV, but 19 missed by over 1 eV, and the worst by 3.9 eV. Sorted afterwards, those with a face that is said to be made neutral by a partly filled plane, or with a warning of a field, did no better than predicting no change, and those with a gap of over 6 eV were about 1.2 eV off. The work and the dipole are unchecked. About a fifth of the library was added after this comparison: most of its magnets, ordered alloys and semimetals, every crystal of over 24 atoms, and those with Pr, Nd or a noble gas.", "properties": {"valence offset": {"bar": "missed, with a mean error in a change of 0.92 eV, against a bar of 0.35 and 1.76 for predicting no change", "least_change_taken_as_resolved": "0.95 eV"}, "conduction offset": {"bar": "missed, with a mean error in a change of 0.70 eV, against a bar of 0.35 and 1.42 for predicting no change", "least_change_taken_as_resolved": "0.95 eV"}}}, "warnings": ["Nothing tests how far the two crystals would react in time, or whether this interface could be grown. Other faces, endings or oxygen contents can give very different values."], "caution": "Some of these results are doubtful; see the notes after them.", "substrate": {"formula": "BaTiO3", "space_group": "R3m", "lattice_lengths_A": [5.654, 5.654, 6.944], "face": "(11-20)", "cells_in_the_ending": 1, "outer_planes_before_relaxing": "O, BaTiO at 1.4 Å, O₂ at 2.8 Å (the cut goes through a plane of O₂, and leaves it partly filled, with O)", "on_the_relaxed_bare_face": "each element's outermost atom lies at a depth of 0.0 Å for O, 1.0 Å for Ba and 1.2 Å for Ti", "hse06_gap_eV": 3.67, "r2scan_rvv10_gap_without_spin_orbit_coupling_eV": 2.6, "spin_orbit_coupling_included": true, "bare_ionisation_energy_eV": 7.01, "bare_electron_affinity_eV": 3.35}, "film": {"formula": "Sb2S3", "space_group": "Pnma", "lattice_lengths_A": [11.443, 3.839, 11.22], "face": "(100)", "cells_in_the_ending": 1, "outer_planes_before_relaxing": "S, SbS at 0.8 Å, SbS at 1.9 Å, SbS at 2.8 Å", "on_the_relaxed_bare_face": "each element's outermost atom lies at a depth of 0.0 Å for S and 0.6 Å for Sb", "note": "The lattice lengths are the unstrained crystal's, and the bare levels the strained film's.", "hse06_gap_eV": 1.78, "r2scan_rvv10_gap_without_spin_orbit_coupling_eV": 1.47, "spin_orbit_coupling_included": true, "bare_ionisation_energy_eV": 5.84, "bare_electron_affinity_eV": 4.06}, "fit": "1 cell of Sb₂S₃(100) on 2 of BaTiO₃(11-20), with [010] along [1-10-1], in 45.3 Å² and 110 atoms; the film is strained by +4.2% and +1.0% in the plane and −1.7% along its normal", "values": {"valence_offset_eV": 1.71, "conduction_offset_eV": -0.17, "work_of_separation_J_per_m2": 0.62, "shortest_distance_across_A": 2.35, "interface_dipole_eV": 0.54, "alignment": "straddling (type I), with the lower conduction edge in Sb₂S₃ and the higher valence edge in Sb₂S₃"}, "standard_errors": {}, "definitions": {"valence_offset_eV": "The film's valence edge less the substrate's.", "conduction_offset_eV": "The film's conduction edge less the substrate's.", "work_of_separation_J_per_m2": "The energy to part the interface into two relaxed slabs, with the film still strained.", "shortest_distance_across_A": "The shortest distance between an atom of the substrate and one of the film.", "interface_dipole_eV": "How far joining raises the film's levels against the substrate's, from where a common vacuum level puts them."}, "search": ["the learned potential PET-MAD, with D3's dispersion, relaxed 32 placings, and has a work of separation of 0.67 J/m² for this one", "BaTiO₃ ends, before relaxing and in one cell of its face, in O, BaTiO at 1.4 Å, O₂ at 2.8 Å (the cut goes through a plane of O₂, and leaves it partly filled, with O)", "Sb₂S₃ ends, before relaxing and in one cell of its face, in S, SbS at 0.8 Å, SbS at 1.9 Å, SbS at 2.8 Å"], "other_endings": [], "bonding": "shortest distance across 2.35 Å (Sb–O, the film's atom first); contacts within 1.17 times their covalent radii and 0.7 Å of both atoms' shortest: Sb–O 2.2 per nm² at 2.35 Å, S–Ti 2.2 per nm² at 2.94 Å, S–Ba 6.6 per nm² at 3.30–3.40 Å", "structure": {"cell_A": [[4.002, 0.0, 0.0], [0.031, 11.329, 0.0], [0.0, 0.0, 56.0]], "symbols": "O Ba Ti O O O Ba Ti O O O Ba Ti O O O Ba Ti O O O Ba Ti O O O Ba Ti O O O Ba Ti O O O Ba Ti O O O Ba Ti O O O Ba Ti O O O Ba Ti O O O Ba Ti O O O Ba Ti O O O Ba Ti O O S Sb S S Sb Sb S S Sb S S Sb S S Sb Sb S S Sb S S Sb S S Sb Sb S S Sb S S Sb S S Sb Sb S S Sb S", "substrate_atoms": 70, "positions_from_the_learned_potential_A": [[1.98, 4.23, 6.98], [4.0, 5.64, 8.01], [2.0, 3.03, 8.23], [3.96, 2.67, 8.15], [1.97, 4.16, 9.64], [1.96, 1.24, 9.49], [4.01, 2.82, 11.01], [2.06, 0.08, 10.95], [3.94, 5.61, 10.95], [1.96, 1.34, 12.37], [1.97, 4.17, 12.41], [4.01, 5.66, 13.8], [2.05, 2.89, 13.8], [3.94, 2.77, 13.8], [1.97, 4.17, 15.2], [1.96, 1.34, 15.23], [4.01, 2.83, 16.63], [2.04, 0.05, 16.63], [3.95, 5.6, 16.63], [1.96, 1.34, 18.02], [1.97, 4.17, 18.06], [4.01, 5.66, 19.46], [2.05, 2.89, 19.46], [3.94, 2.77, 19.46], [1.97, 4.16, 20.84], [1.96, 1.35, 20.94], [0.01, 2.8, 22.26], [2.07, 0.08, 22.36], [3.95, 5.58, 22.3], [1.94, 1.26, 23.81], [1.98, 4.12, 23.65], [3.98, 5.64, 25.13], [2.07, 2.95, 25.04], [3.93, 2.72, 25.11], [1.89, 4.24, 26.33], [1.99, 9.9, 6.98], [4.01, 11.31, 8.01], [2.02, 8.7, 8.23], [3.98, 8.33, 8.15], [1.99, 9.82, 9.64], [1.97, 6.91, 9.49], [4.02, 8.49, 11.01], [2.07, 5.74, 10.95], [3.96, 11.28, 10.95], [1.98, 7.0, 12.37], [1.98, 9.83, 12.41], [4.03, 11.33, 13.8], [2.06, 8.55, 13.8], [3.96, 8.44, 13.8], [1.98, 9.83, 15.2], [1.98, 7.0, 15.23], [4.02, 8.49, 16.63], [2.05, 5.72, 16.63], [3.96, 11.27, 16.63], [1.98, 7.0, 18.02], [1.98, 9.83, 18.06], [4.03, 11.33, 19.46], [2.06, 8.55, 19.46], [3.96, 8.44, 19.46], [1.98, 9.82, 20.83], [1.98, 6.99, 20.92], [4.02, 8.5, 22.24], [2.06, 5.72, 22.28], [3.94, 11.28, 22.32], [1.97, 6.87, 23.75], [1.98, 9.81, 23.6], [4.03, 11.28, 25.47], [2.01, 8.64, 24.98], [3.99, 8.29, 25.05], [2.01, 9.75, 26.29], [0.21, 7.43, 49.02], [2.21, 9.06, 48.4], [2.2, 4.61, 48.27], [0.21, 10.95, 47.34], [0.2, 5.68, 47.12], [2.19, 1.82, 46.5], [2.21, 8.23, 46.11], [0.19, 3.11, 45.49], [0.2, 9.96, 45.1], [2.18, 0.37, 44.48], [0.2, 5.94, 43.43], [2.19, 4.23, 42.83], [2.2, 8.73, 42.52], [0.19, 2.47, 41.77], [0.2, 7.52, 41.47], [2.18, 0.18, 40.84], [2.19, 5.2, 40.58], [0.21, 10.28, 39.8], [0.19, 3.43, 39.51], [2.19, 1.74, 38.87], [0.21, 7.39, 37.82], [2.21, 9.1, 37.21], [2.2, 4.62, 36.91], [0.21, 10.87, 36.15], [0.2, 5.82, 35.84], [2.19, 1.83, 35.22], [2.21, 8.15, 34.95], [0.19, 3.05, 34.17], [0.21, 9.92, 33.88], [2.18, 0.29, 33.22], [0.06, 5.92, 32.2], [1.83, 4.09, 31.55], [2.09, 8.73, 31.21], [0.12, 2.5, 30.45], [0.15, 7.4, 30.23], [2.0, 11.24, 29.67], [2.05, 5.18, 29.31], [4.02, 10.15, 28.56], [0.53, 3.47, 28.1], [2.06, 1.57, 27.61]], "relaxed_positions_A": [[1.98, 4.23, 6.98], [4.0, 5.64, 8.01], [2.0, 3.03, 8.23], [3.96, 2.67, 8.15], [1.97, 4.16, 9.64], [1.96, 1.24, 9.49], [4.01, 2.82, 11.01], [2.06, 0.08, 10.95], [3.94, 5.61, 10.95], [1.96, 1.34, 12.37], [1.97, 4.17, 12.41], [4.01, 5.66, 13.8], [2.05, 2.89, 13.8], [3.94, 2.77, 13.8], [1.97, 4.17, 15.2], [1.96, 1.34, 15.23], [4.01, 2.83, 16.63], [2.04, 0.05, 16.63], [3.95, 5.6, 16.63], [1.96, 1.34, 18.02], [1.97, 4.17, 18.06], [4.01, 5.66, 19.46], [2.05, 2.89, 19.46], [3.94, 2.77, 19.46], [1.97, 4.17, 20.84], [1.96, 1.35, 20.93], [0.01, 2.79, 22.26], [2.07, 0.07, 22.35], [3.95, 5.58, 22.29], [1.94, 1.26, 23.81], [1.98, 4.12, 23.64], [3.97, 5.64, 25.13], [2.06, 2.95, 25.02], [3.93, 2.72, 25.09], [1.88, 4.23, 26.32], [1.99, 9.9, 6.98], [4.01, 11.31, 8.01], [2.02, 8.7, 8.23], [3.98, 8.33, 8.15], [1.99, 9.82, 9.64], [1.97, 6.91, 9.49], [4.02, 8.49, 11.01], [2.07, 5.74, 10.95], [3.96, 11.28, 10.95], [1.98, 7.0, 12.37], [1.98, 9.83, 12.41], [4.03, 11.33, 13.8], [2.06, 8.55, 13.8], [3.96, 8.44, 13.8], [1.98, 9.83, 15.2], [1.98, 7.0, 15.23], [4.02, 8.49, 16.63], [2.05, 5.72, 16.63], [3.96, 11.27, 16.63], [1.98, 7.0, 18.02], [1.98, 9.83, 18.06], [4.03, 11.33, 19.46], [2.06, 8.55, 19.46], [3.96, 8.44, 19.46], [1.98, 9.82, 20.83], [1.98, 7.0, 20.91], [4.02, 8.49, 22.25], [2.06, 5.71, 22.27], [3.94, 11.28, 22.31], [1.97, 6.87, 23.74], [1.98, 9.82, 23.6], [4.03, 11.27, 25.47], [2.01, 8.64, 24.98], [3.99, 8.29, 25.03], [2.01, 9.75, 26.29], [0.25, 7.45, 49.03], [2.25, 9.07, 48.4], [2.24, 4.63, 48.27], [0.24, 10.96, 47.34], [0.24, 5.69, 47.12], [2.23, 1.84, 46.5], [2.25, 8.25, 46.11], [0.23, 3.13, 45.5], [0.24, 9.97, 45.11], [2.22, 0.38, 44.48], [0.23, 5.96, 43.43], [2.23, 4.24, 42.83], [2.24, 8.75, 42.52], [0.23, 2.48, 41.77], [0.24, 7.54, 41.47], [2.22, 0.19, 40.85], [2.23, 5.21, 40.58], [0.25, 10.3, 39.8], [0.22, 3.45, 39.51], [2.23, 1.75, 38.87], [0.24, 7.4, 37.82], [2.25, 9.11, 37.22], [2.23, 4.63, 36.91], [0.25, 10.88, 36.15], [0.23, 5.83, 35.85], [2.23, 1.84, 35.22], [2.25, 8.17, 34.95], [0.23, 3.06, 34.17], [0.25, 9.93, 33.88], [2.22, 0.3, 33.23], [0.06, 5.92, 32.22], [1.79, 4.08, 31.57], [2.11, 8.73, 31.25], [0.13, 2.48, 30.46], [0.16, 7.42, 30.26], [2.0, 11.27, 29.65], [2.06, 5.17, 29.34], [4.02, 10.13, 28.57], [0.55, 3.49, 28.11], [2.08, 1.57, 27.61]], "largest_force_eV_per_A": 0.023}, "notes_on_the_results": {"warnings": ["BaTiO₃'s bare levels, and so the dipole, are those of its partly filled plane, and may be far from a real surface's. So may the line-up, where the crystals hardly bond."]}, "run_times": ["structure search with the learned potential PET-MAD and D3 (110 atoms): 308 s on 16 vCPUs (AMD EPYC).", "r²SCAN+rVV10 potentials and edges of a bulk crystal in our DFT code, 2 runs (5 to 20 atoms): 6 to 8 s each on 16 vCPUs (AMD EPYC, Intel Xeon).", "HSE06 band edges of a bulk crystal in our DFT code, 2 runs (5 to 20 atoms): 6 to 18 s each on 16 vCPUs (AMD EPYC).", "r²SCAN+rVV10 relaxation of a slab in our DFT code, 3 runs (40 to 110 atoms): 64 to 274 s each on 16 vCPUs (AMD EPYC, Intel Xeon).", "r²SCAN+rVV10 single point of a slab in our DFT code, 3 runs (40 to 110 atoms): 26 to 166 s each on 16 vCPUs (AMD EPYC, Intel Xeon)."]}